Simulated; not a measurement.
{"formula": "Ca5Po4Se", "space_group": "Immm", "property": "band gap", "method": {"name": "HSE06, without phonons or spin–orbit coupling, but for the values that name the coupling", "program": "dft", "known_error": "We have no test against measurement on compounds of Po or At, and in our tests on 56 of Tl, Pb or Bi, HSE06 without spin–orbit coupling missed the measured gap by 0.5 eV on average, and was usually too wide."}, "notes": ["The change that spin–orbit coupling makes to the gap is from HSE06 made self-consistent with it.", "In our tests on 16 gaps under 4 eV, HSE06 with the coupling was 0.2 eV narrower than measured on average, and it can be 1 eV narrower in an ionic crystal.", "Coordinates of k are in the reciprocal axes of the conventional cell.", "The remaining notes are on the crystal's structure and ground state.", "Nearly all the compounds of Po from which the hull is built are copies of like elements' compounds, so a missing competing phase is likelier than usual."], "structure": {"cell": {"a": 4.496, "b": 6.406, "c": 22.634}, "sites": [["Ca", "2a", 0, 0, 0], ["Ca", "4i", 0, 0, 0.2027], ["Ca", "4i", 0, 0, 0.4105], ["Po", "4j", 0.5, 0, 0.0997], ["Po", "4j", 0.5, 0, 0.3049], ["Se", "2d", 0.5, 0, 0.5]], "relaxed_in": "r²SCAN+rVV10", "starting_structure": "a guess, made by putting other elements into another crystal's structure, with its cell estimated from like compounds, by learned potentials and a fit to DFT's volumes"}, "values": {"band_gap_eV": 2.01, "gap_type": "indirect", "valence_top_at": "Γ", "conduction_bottom_at": "zone-boundary point k = (0.5, 0, 0.5)", "least_direct_gap_eV": 2.26, "least_direct_gap_at": "zone-boundary point k = (0, 0, 1)", "band_gap_with_spin_orbit_eV": 1.27, "least_direct_gap_with_spin_orbit_eV": 1.58}, "ground_state": {"method": "r²SCAN+rVV10", "program": "dft", "energy_above_hull_meV_per_atom": 28, "band_gap_eV": 1.64, "band_gap_with_spin_orbit_eV": 0.98, "magnetic_order": "none"}, "run_times": {"this_property": ["HSE06 single point with band energies, 2 runs (10 atoms, bands at 2 k-points): 24 s (15 k-points) and 28 s (25 k-points) on 16 vCPUs (Intel Xeon).", "HSE06+SOC single point with band energies (10 atoms, 15 k-points, bands at 2 k-points): 3.0 min on 32 vCPUs (Intel Xeon).", "Together these used 1.8 vCPU-hours."]}}